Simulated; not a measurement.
{"reaction": "CuCl + SiCl2 → Cu(SiCl3)", "what": "Insertion in the gas: SiCl2 inserts into the Cu–Cl bond.", "about": "One reaction of two uncharged molecules in the gas. The first is a precursor for atomic layer or chemical vapour deposition, a fragment of one or the product of its earlier exchanges, and the other a co-reactant, etchant, by-product or radical that it may meet. Such reactions run where doses overlap, and are only analogues of those on a surface. The reaction was listed by rule, so the same pair may react faster in another way, and its molecules may never have been made. Each is taken as a monomer, though some, such as BH3 and many of Al's, dimerise. Formulas show which atoms are joined, and no multiple bonds.", "method": {"program": "PySCF 2.15.1, in Gaussian basis sets with density fitting. Elements beyond Kr have scalar-relativistic core potentials, and lighter ones no relativity.", "search": "The learned potential OrbMol-v2 searched each molecule's shapes, conformers and spins. It sought the path from random guesses with the bonds half made, and by drawing the free molecules together, and followed each saddle down on both sides. Isomers of one complex are taken to interconvert freely.", "structures": "The lowest few forms of each molecule and the lowest path's saddles were relaxed in ωB97X-D3(BJ), in def2-TZVP with def2-SVP on C and H. So were that path's intermediates, and the reactants' complex and the deepest one where the potential binds them by over 34 kJ/mol, in one whole spin. That functional also gave the harmonic vibrations (by finite differences), the dipoles, the Mayer bond orders and the Hirshfeld charges, whose free atoms are spherical, spin-restricted Hartree–Fock ones.", "energies": "Single points on those structures in def2-TZVPD, with no counterpoise correction. ωB97M-V is the main method, and each molecule has the spin that is lowest in it. Open shells are unrestricted, and so is a singlet saddle, pair's complex or molecule with a partly filled d shell, where ωB97X-D3(BJ) finds that lower. Those states were tested for stability only in that functional, from which the others start. The d⁰ molecules of Cr, Ru and Os were tested too, unless a doubt says otherwise, but are taken as open shells only where all four functionals prefer that by 8 kJ/mol or more, since exact exchange favours it. Other singlet molecules are restricted and untested. r²SCAN has no exact exchange, and usually puts barriers too low. Spin–orbit coupling is left out, but for the levels of free O, OH and halogen atoms, which are from separate first-order PBE0 runs in our DFT code.", "CCSD(T)": "On restricted Hartree–Fock orbitals with a frozen core, in def2-TZVPP, plus MP2's change on going to def2-QZVPP. It isn't extrapolated to a complete basis. Transition metals' outer s and p shells, and the d shells of Ga to Br and In to I, are correlated in these valence bases with no counterpoise correction, which overbinds their saddles and complexes (by up to 26 kJ/mol, or 39%, in a few tests in MP2).", "thermal_terms": "Ideal gases at 1 bar, of rigid rotors with unscaled harmonic vibrations, each in one conformer. The entropy of modes under about 100 cm⁻¹ is damped by Grimme's formula. All the methods share these terms.", "rates": "Transition-state theory from the free reactants over each saddle, with Eckart's tunnelling. That is in series with their meeting, as hard spheres 5 Å across, and with the products' parting, by detailed balance with such a meeting (or for a single product, with its falling apart at kT/h). They're forward rates, in the limit of high pressure, with any complex in a steady state. An error of 10 kJ/mol changes one eightfold at 300 °C. The shared entropies' error can be tenfold too, and isn't in the spread."}, "known_errors": ["Against measurements on small molecules, ωB97M-V missed three of our five marks. Its reaction enthalpies are off by 7 kJ/mol on average (8%) in 27 cases with no transition metal, which passed, and by 20 (24%) in 14 with one, which missed. Its 16 rates of abstraction are off threefold on average, which passed. Its 12 other rates are off twentyfold, and their changes between like cases by 106%, which missed. The worst are its only two of transition metals: Ti(NMe2)4 with NH3 is ten million times too slow, for no known reason, and Fe(CO)4 with H2, which changes spin, 20,000 times too fast. Its 20 activation energies are off by 7 kJ/mol (42%), which missed. In that order CCSD(T), which lacks that Ti case, is off by 6%, 16%, elevenfold, eightfold and 21%. Four more cases have no calculated rate. Nearly all the rates are of silanes and germanes, and none is of Mo, W, Ru, Rh or Ir, nor of an exchange between centres, a silylation, an addition to an oxo or a transfer of O.", "In 47 random cases with a rate, most of them small, a separate search from other random starts gave one over ten times higher in 1 (2%), by 300,000 times, and over ten times lower in 2.", "DFT refines only the potential's lowest saddle for a stage, unless that fails. "], "molecules": {"CuCl": {"spin": "singlet", "reacting_bonds": ["Cu–Cl 2.08 Å, order 0.94"], "charges_e": ["Cu +0.42"], "dipole_D": 5.57, "symmetry_number": 1}, "SiCl2": {"spin": "singlet", "dipole_D": 0.89, "symmetry_number": 2}, "Cu(SiCl3)": {"spin": "singlet", "reacting_bonds": ["Cu–Si 2.23 Å, order 1.04", "Si–Cl 2.06 Å, order 1.15"], "charges_e": ["Cu +0.30", "Si +0.11"], "dipole_D": 5.52, "symmetry_number": 3}}, "the_parted_bond_in_the_product": "Cu–Cl 3.58 Å, order 0.04", "reaction_enthalpy_at_298_K_kJ_mol": {"ωB97M-V": -171.9, "PW6B95-D3(BJ)": -182.2, "PBE0-D3(BJ)": -195.5, "r²SCAN-D4": -206.6, "CCSD(T)": -178.4, "range": "34.7 kJ/mol, 19% of their mean size", "signs": "agree"}, "of_which_zero_point_kJ_mol": 6.2, "reaction_entropy_at_298_K_J_mol_K": -158.7, "ωB97M-V_reaction_free_energy_at_1_bar_kJ_mol": {"100 °C": -112.3, "200 °C": -96.0, "300 °C": -79.8, "400 °C": -63.6}, "paths": [{"whole_spin": "singlet", "tries": 64, "path": "The lowest found. A lower one may exist.", "stages": [{"no_barrier": "On the potential the free reactants can fall together into the product with no barrier. ωB97X-D3(BJ) single points at 26 places on that approach, from +0 to -209 kJ/mol over those molecules in their lowest spins, show none over 4 kJ/mol, though one between two of them wouldn't show, and that functional and basis tend to bind more than ωB97M-V does."}], "lowest_complexes_found": [{"what": "the reactants' complex", "enthalpy_over_the_free_reactants_at_298_K_kJ_mol": {"ωB97M-V": -140.0, "PW6B95-D3(BJ)": -145.9, "PBE0-D3(BJ)": -158.2, "r²SCAN-D4": -195.9, "range": "55.9 kJ/mol, 35% of their mean size", "signs": "agree"}, "entropy_at_298_K_J_mol_K": -146.6, "parting": ["Cu–Cl 2.10 Å, order 1.00"], "forming": ["Cu–Si 2.17 Å, order 1.02", "Si–Cl 4.27 Å, order 0.07"], "charge_on_the_first_reactants_atoms_e": -0.17}]}], "rates": {"no_saddle": "The methods enter only by the reaction's free energy, so their agreement says nothing of the rate's error.", "°C": [100, 200, 300, 400], "log10_rate_constant_cm3_per_molecule_and_s": {"hard spheres": [-9.5, -9.5, -9.4, -9.4]}, "ωB97M-V_log10_chance_per_collision": [0.0, 0.0, 0.0, 0.0], "ωB97M-V_limited_at_300_°C_by": "the reactants' meeting, so this is only a ceiling, and the need to line up can make the real rate far lower"}, "doubts": ["A single product has to lose its energy in collisions, so at a reactor's low pressure the rate can be far lower, or the product may fall apart in another way."], "run_times": ["search over shapes, conformers and spins, with the learned potential OrbMol-v2, 3 runs (2 to 5 atoms): 8 to 16 s each on 4 vCPUs (AMD EPYC).", "ωB97X-D3(BJ) relaxations and vibrations, and single points in four functionals, in PySCF, 2 runs (2 to 5 atoms): 22 to 493 s each on 16 vCPUs (AMD EPYC, Intel Xeon).", "ωB97X-D3(BJ) relaxations and vibrations, and single points in four functionals, in PySCF (3 atoms): 74 s on 4 vCPUs (AMD EPYC).", "search for a reaction's path, with the learned potential OrbMol-v2 (5 atoms): 85 s on 16 vCPUs (AMD EPYC).", "ωB97X-D3(BJ) single points along a path, in PySCF (5 atoms): 334 s on 8 vCPUs (AMD EPYC).", "ωB97X-D3(BJ) relaxation of a complex, its vibrations, and single points in four functionals, in PySCF (5 atoms): 227 s on 8 vCPUs (AMD EPYC).", "CCSD(T) in a triple-zeta basis, and MP2 in that and a quadruple-zeta one, in PySCF, 2 runs (2 to 3 atoms): 32 to 59 s each on 4 vCPUs (AMD EPYC).", "CCSD(T) in a triple-zeta basis, and MP2 in that and a quadruple-zeta one, in PySCF (5 atoms): 452 s on 8 vCPUs (AMD EPYC)."]}